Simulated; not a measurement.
{"film": "amorphous In–Ga–Zn oxide (In:Ga:Zn = 1:4:1)", "defect": "an oxygen vacancy", "series": "Oxygen vacancies in amorphous In–Ga–Zn oxide (In:Ga:Zn = 1:4:1), from site to site", "method": "Plane-wave PAW DFT in our DFT code, at the one k-point (¼, ¼, ¼) and at the film's own fixed lattice. r²SCAN found the structures, with the middle of a smooth cutoff at 330 eV in the searches and then at 540 eV. HSE06, DD-PBE0 and HISS are single points at those structures, at 510 eV. DD-PBE0 has 1/ε∞ = 0.294 of exact exchange, by the film's calculated ε∞, and HISS is a double range-separated hybrid. An even number of electrons was relaxed without spin, and then tested for a lower magnetic state in r²SCAN, but in the hybrids only at saddles with a narrow gap. \"HSE06, relaxed\" is no single point, but has each structure converged again in HSE06. At each charge DFT relaxed starting structures about the site, and for a full shell that stayed there a learned potential proposed more. The lowest form at the site was taken, which needn't be the lowest in the cell. Where hops were searched, it then settled, step by step, into any lower minimum that it reaches with its electrons kept, either over less than 0.2 eV or, if that minimum is no hop away, by a way no higher than its lowest hop. Values are for the settled form unless they say otherwise. A vacancy lies at that O site of the perfect film which is left over when all O are matched to those by the least movement, so it can move while trapped electrons stay on some of the same metals. An ionised one often settles at another site, and its main level then includes that move. Annealing, which wasn't done, would let an ionised one find lower sites and the glass close up further about it, and so raise its levels. A hop moves an O or H by over 1.5 Å to another site, or changes what an H is bonded to. It keeps any trapped electrons at every minimum and saddle on its way, and in r²SCAN has a barrier back of at least 0.15 eV. Its barrier is r²SCAN's highest saddle over the start, with no zero-point energy or correction for images. Where it has several, those within 0.1 eV of that one were tested too, and some lower ones, as where its prefactor is large. Its rate adds the waiting time over any of them that lengthens the wait by a quarter or more in some method. An untested one may still be the slowest. A rate is along that one way, and counts no time in any minimum but the start. A hop's end may fall further. A single hop may be undone, so these aren't the activation energies of diffusion. Climbing-image nudged elastic bands (NEBs) ran towards the likeliest neighbouring minima. A saddle was sought at each hump, and any that converged was relaxed down both sides, until saddles, or NEBs with no hump, joined the two ends, or a few rounds had run. The lowest hops found are given, with each sort of end in turn. Rates are from harmonic transition-state theory with quantum modes and no thermal expansion, times Skodje and Truhlar's tunnelling factor for a parabolic barrier. A prefactor is one saddle's rate divided by exp(−barrier/kT), so it includes the zero-point energy, which the barrier leaves out. Every method's rate has r²SCAN's prefactor, in which any other mode within 15 cm⁻¹ of zero counts as 15. The modes are the whole cell's, at the lower cutoff. Structures and charges are r²SCAN's. In, Ga and Zn count as bonded to O within 2.65, 2.35 and 2.5 Å, and to H within 2.45, 2.2 and 2.25. A bond to O is broken or made if it passes that by 0.15 Å on both sides. Coordinates are in Å from the O, the vacant site, the H or the middle of two H.", "film's_making": "The film is modelled by 8 cubic, periodic and stoichiometric cells of 174 atoms, with no surface and no hydrogen of their own. A learned potential cooled each from a melt, at 10 K/ps from 1,900 to 700 K, at no pressure. r²SCAN relaxed the cells to zero pressure, though a cube keeps a shear stress of about 1 GPa, and aged them: it put a vacancy (neutral, and +2) or a proton at each O, or a hydride beside each metal atom, relaxed, undid that and relaxed again, and kept any form that was over 0.04 eV lower with no O–O or metal–metal bond. A wider search can still find lower ones. A sputtered or ALD film isn't made so, and its structure may differ.", "known_errors": "At 34 sites r²SCAN's search was repeated with twice the effort and another seed. Of their 50 lowest barriers, 37 stayed within 0.05 eV. The rest moved by a median of 24%, and three several-fold, mostly as the defect began in another form. At the full cutoff and with opposite finite differences, 12 hops' r²SCAN prefactors moved by 0.08 of a decade (root mean square; 20%), but the harmonic approximation itself wasn't tested. Converged again in cells eight times as large, in r²SCAN at the lower cutoff, 61 barriers moved by 0.10 eV (root mean square; 12% of their mean), and most where the defect rearranges the film widely. Nine more had saddles whose filled level lay over r²SCAN's conduction edge or within 0.3 eV of it, and at least four of those ionised. Even with their electrons kept at the defect, the nine fell by 25% on average (17% in HSE06 at those structures), and two by over 75%. At the same structures, 31 r²SCAN barriers differed in VASP by 0.05 eV (root mean square; 6%). Against the RPA at the same structures, 36 barriers of defects with H were on average 12% lower in r²SCAN, and 7 to 8% in HSE06 and DD-PBE0, while HISS's scattered by 12%. For 24 of bare vacancies, the root mean square difference was 5% in HSE06 and DD-PBE0, 10% in r²SCAN and 14% in HISS. ", "lab_check": "We found no measured barrier or rate that is known to be this defect's, so these values are unchecked. Models of films' anneals and transistors' drift that were built on like calculations have missed their tests against measurements.", "cell": {"atoms": "In12 Ga48 Zn12 O102", "side_Å": 12.89, "film's_density_g/cm³": 5.53}, "site": "cell 7, site 128 (Ga3), an O that was chosen at random, apart from its cell's others", "charges": [{"charge": "+2", "start": {"vacant_O_site_in_the_perfect_film,_which_isn't_the_chosen_one": {"its_metals_(and_how_many_O_each_has)": "Zn at 1.90 Å (4 O), Ga at 1.90 Å (5 O), Ga at 2.07 Å (5 O)", "Bader_charge_e": -1.3, "electron's_potential_energy_over_the_mean_at_O_eV": 0.93}}, "search": "19 relaxations at neighbouring places, 47 NEBs and 37 saddles", "hops": [{"hop": "the vacancy moves", "saddles_on_the_way": 3, "film's_change": {"furthest_move": "O by 2.60 Å", "move_over_0.5_Å": "4 O, 1 Zn and 2 Ga", "bonds_broken": "2 In–O, 2 Ga–O and 3 Zn–O", "bonds_made": "2 Ga–O and 1 Zn–O"}, "saddle": {"its_unstable_mode_moves_most": "O", "moving_O's_metals": "Ga at 1.76 Å (4 O), In at 1.95 Å (4 O)", "atoms_within_3.5_Å_of_the_moving_O_xyz": "O 0.00 0.00 0.00; Ga -0.07 1.38 1.10; In -0.12 -1.92 0.31; O -0.52 2.51 -0.31; O 0.30 -2.35 -1.56; O 1.64 1.62 1.73; In -0.90 1.69 -2.27; O 2.19 0.02 -2.48; O -1.14 1.74 2.59; O -2.59 0.46 -2.27; Ga 3.20 0.74 1.20", "imaginary_wavenumber_cm⁻¹": 67}, "end": {"metals_about_the_emptied_site": "InGa2"}, "end_over_the_start_eV": {"r²SCAN": 0.46, "HSE06": 0.36, "DD-PBE0": 0.34, "HISS": 0.26, "HSE06, relaxed": 0.35}, "barrier_eV": {"r²SCAN": 1.47, "HSE06": 1.3, "DD-PBE0": 1.25, "HISS": 1.1, "HSE06, relaxed": 1.29}, "barrier's_range_across_methods": {"eV": 0.37, "percent_of_their_mean": 29}, "zero-point_change_eV": 0.08, "other_saddles_that_slow_it": [{"over_r²SCAN's_highest_eV": {"r²SCAN": -0.01, "HSE06": 0.06, "DD-PBE0": 0.1, "HISS": 0.17}, "imaginary_wavenumber_cm⁻¹": 73, "zero-point_change_eV": 0.04, "prefactor_THz": {"100 °C": 0.87, "250 °C": 1.1, "400 °C": 1.3}}, {"over_r²SCAN's_highest_eV": {"r²SCAN": -0.21, "HSE06": -0.11, "DD-PBE0": -0.08, "HISS": 0.0}, "imaginary_wavenumber_cm⁻¹": 116, "zero-point_change_eV": 0.03, "prefactor_THz": {"100 °C": 1.9, "250 °C": 2.3, "400 °C": 2.6}}], "rates": {"100 °C": {"prefactor_THz": 0.99, "log10_of_the_rate_per_second": {"r²SCAN": -8.1, "HSE06": -6.5, "DD-PBE0": -6.3, "HISS": -5.3, "HSE06, relaxed": -6.4}, "range_in_decades": 2.8}, "250 °C": {"prefactor_THz": 1.6, "log10_of_the_rate_per_second": {"r²SCAN": -2.3, "HSE06": -1.2, "DD-PBE0": -1.0, "HISS": -0.3, "HSE06, relaxed": -1.1}, "range_in_decades": 2.0}, "400 °C": {"prefactor_THz": 2.0, "log10_of_the_rate_per_second": {"r²SCAN": 0.9, "HSE06": 1.8, "DD-PBE0": 2.0, "HISS": 2.5, "HSE06, relaxed": 1.9}, "range_in_decades": 1.6}}, "notes": ["Its rates count the other saddles given too, while the barrier and the prefactor beside them are those of r²SCAN's highest alone. A height over it is from single points at both saddles, as the search left them, with spin tested only at a narrow gap. Relaxed HSE06 takes HSE06's."]}, {"hop": "the vacancy moves", "saddles_on_the_way": 2, "at_the_highest": "a rearrangement on the way", "film's_change": {"furthest_move": "O by 1.78 Å", "move_over_0.5_Å": "3 O, 1 Zn and 1 Ga", "bonds_broken": "1 In–O, 3 Ga–O and 2 Zn–O", "bonds_made": "2 Ga–O and 1 Zn–O"}, "saddle": {"its_unstable_mode_moves_most": "O", "moving_O's_metals": "Ga at 1.93 Å (4 O), Zn at 2.08 Å (4 O), Ga at 2.23 Å (5 O), Ga at 2.33 Å (5 O)", "atoms_within_3.5_Å_of_the_moving_O_xyz": "O 0.00 0.00 0.00; Ga -0.21 0.40 -1.88; Zn 1.69 -0.29 1.19; Ga 0.21 2.05 0.85; Ga -0.82 -2.10 -0.57; O 2.01 1.53 0.57; O -0.80 -1.28 -2.26; O -1.83 -1.80 1.05; O 1.27 1.18 -2.51; O -0.08 1.61 2.60; Ga 2.43 1.67 -1.27; O -0.36 3.21 -0.52; O -1.66 1.56 -2.36; O 0.72 -3.32 -0.51", "imaginary_wavenumber_cm⁻¹": 136}, "end": {"metals_about_the_emptied_site": "Ga3"}, "end_over_the_start_eV": {"r²SCAN": 1.25, "HSE06": 1.22, "DD-PBE0": 1.25, "HISS": 1.32, "HSE06, relaxed": 1.22}, "barrier_eV": {"r²SCAN": 1.5, "HSE06": 1.52, "DD-PBE0": 1.6, "HISS": 1.77, "HSE06, relaxed": 1.52}, "barrier's_range_across_methods": {"eV": 0.26, "percent_of_their_mean": 17}, "zero-point_change_eV": -0.06, "rates": {"100 °C": {"prefactor_THz": 76.0, "log10_of_the_rate_per_second": {"r²SCAN": -6.4, "HSE06": -6.7, "DD-PBE0": -7.7, "HISS": -10.0, "HSE06, relaxed": -6.7}, "range_in_decades": 3.6}, "250 °C": {"prefactor_THz": 59.0, "log10_of_the_rate_per_second": {"r²SCAN": -0.7, "HSE06": -0.9, "DD-PBE0": -1.6, "HISS": -3.3, "HSE06, relaxed": -0.9}, "range_in_decades": 2.5}, "400 °C": {"prefactor_THz": 53.0, "log10_of_the_rate_per_second": {"r²SCAN": 2.5, "HSE06": 2.3, "DD-PBE0": 1.8, "HISS": 0.5, "HSE06, relaxed": 2.3}, "range_in_decades": 2.0}}}, {"hop": "the vacancy moves", "saddles_on_the_way": 1, "film's_change": {"furthest_move": "O by 2.22 Å", "move_over_0.5_Å": "2 O, 2 Zn and 2 Ga", "bonds_broken": "1 In–O, 3 Ga–O and 3 Zn–O", "bonds_made": "5 Ga–O and 2 Zn–O"}, "saddle": {"its_unstable_mode_moves_most": "O", "moving_O's_metals": "Zn at 1.78 Å (3 O), Ga at 1.88 Å (5 O)", "atoms_within_3.5_Å_of_the_moving_O_xyz": "O 0.00 0.00 0.00; Zn 0.47 -0.26 1.70; Ga -1.53 0.50 -0.97; O -2.42 0.79 0.78; Ga 1.06 1.78 -1.75; O -0.63 1.56 -2.20; O 2.50 0.97 -1.03; O -2.19 -1.18 -1.53; O 1.61 -2.24 1.37; Ga -2.14 -2.37 -0.15; O 1.66 -2.36 -1.69; Ga 1.12 -3.23 -0.18; Zn 2.89 -0.84 -1.65", "imaginary_wavenumber_cm⁻¹": 90}, "end": {"metals_about_the_emptied_site": "Ga2Zn"}, "end_over_the_start_eV": {"r²SCAN": 1.58, "HSE06": 1.63, "DD-PBE0": 1.69, "HISS": 1.79, "HSE06, relaxed": 1.62}, "barrier_eV": {"r²SCAN": 2.11, "HSE06": 2.21, "DD-PBE0": 2.3, "HISS": 2.42, "HSE06, relaxed": 2.21}, "barrier's_range_across_methods": {"eV": 0.32, "percent_of_their_mean": 14}, "zero-point_change_eV": -0.09, "rates": {"100 °C": {"prefactor_THz": 11000.0, "log10_of_the_rate_per_second": {"r²SCAN": -12.4, "HSE06": -13.8, "DD-PBE0": -15.1, "HISS": -16.7, "HSE06, relaxed": -13.8}, "range_in_decades": 4.3}, "250 °C": {"prefactor_THz": 8700.0, "log10_of_the_rate_per_second": {"r²SCAN": -4.3, "HSE06": -5.4, "DD-PBE0": -6.3, "HISS": -7.4, "HSE06, relaxed": -5.3}, "range_in_decades": 3.1}, "400 °C": {"prefactor_THz": 7900.0, "log10_of_the_rate_per_second": {"r²SCAN": 0.1, "HSE06": -0.7, "DD-PBE0": -1.4, "HISS": -2.3, "HSE06, relaxed": -0.6}, "range_in_decades": 2.4}}, "notes": ["Its prefactor is unusually large, as the modes are much softer at the saddle. The harmonic rate may be too high."]}]}, {"charge": "0", "start": {"vacant_O_site_in_the_perfect_film": {"its_metals_(and_how_many_O_each_has)": "Ga at 1.83 Å (4 O), Ga at 1.85 Å (4 O), Ga at 1.97 Å (5 O)", "Bader_charge_e": -1.33, "electron's_potential_energy_over_the_mean_at_O_eV": -0.34}, "trapped_electrons": {"of_the_highest_filled_level": "Ga with 3 O has 19% (and gains 0.67 e), Ga with 3 O has 16% (and gains 0.56 e)", "closest_of_those_metals": "Ga–Ga at 2.43 Å, against 3.07 in the perfect film"}}, "search": "13 relaxations at neighbouring places, 21 NEBs and 23 saddles", "ionising": "It can give electrons to the conduction band. In r²SCAN the lowest such way found has its top 0.62 eV over the start. That is only an upper bound, and has no rate, since the band lies well over its true edge at this k-point. That way is lower than any hop that was found at this charge, so in r²SCAN it would probably ionise first.", "hops": [{"hop": "the vacancy moves", "saddles_on_the_way": 3, "at_the_highest": "a rearrangement on the way", "film's_change": {"furthest_move": "O by 3.28 Å", "move_over_0.5_Å": "5 O, 3 Ga and 1 Zn", "bonds_broken": "6 Ga–O and 1 Zn–O", "bonds_made": "5 Ga–O and 1 Zn–O"}, "saddle": {"its_unstable_mode_moves_most": "O", "moving_O's_metals": "Ga at 1.90 Å (4 O), Ga at 1.94 Å (3 O), Ga at 2.14 Å (4 O)", "atoms_within_3.5_Å_of_the_moving_O_xyz": "O 0.00 0.00 0.00; Ga -0.40 0.95 1.60; Ga 1.88 -0.46 -0.15; Ga 0.61 1.74 -1.09; O 0.55 2.36 0.73; Zn -2.05 -1.47 -0.58; O -2.50 0.39 -1.21; O 2.10 -0.46 1.80; O -2.29 0.93 1.60; O -0.84 -2.20 -1.89; O 1.99 -2.31 -0.47; O -0.63 1.97 -2.44; Ga -2.89 1.72 0.04", "imaginary_wavenumber_cm⁻¹": 106}, "end": {"trapped_electrons": {"in_a_bond_whose_level_is_mixed_with_r²SCAN's_highest_valence_state,_or_lies_under_it": "Ga with 3 O (and gains 0.62 e), Ga with 3 O (and gains 0.65 e)", "closest_of_those_metals": "Ga–Ga at 2.51 Å, against 3.37 in the perfect film"}, "metals_about_the_emptied_site": "Ga2Zn"}, "end_over_the_start_eV": {"r²SCAN": 0.2, "HSE06": 0.17, "DD-PBE0": 0.17, "HISS": 0.16, "HSE06, relaxed": 0.16}, "barrier_eV": {"r²SCAN": 1.79, "HSE06": 1.81, "DD-PBE0": 1.86, "HISS": 2.03, "HSE06, relaxed": 1.8}, "barrier's_range_across_methods": {"eV": 0.24, "percent_of_their_mean": 13}, "zero-point_change_eV": -0.04, "rates": {"100 °C": {"prefactor_THz": 490.0, "log10_of_the_rate_per_second": {"r²SCAN": -9.4, "HSE06": -9.8, "DD-PBE0": -10.4, "HISS": -12.7, "HSE06, relaxed": -9.6}, "range_in_decades": 3.2}, "250 °C": {"prefactor_THz": 460.0, "log10_of_the_rate_per_second": {"r²SCAN": -2.5, "HSE06": -2.8, "DD-PBE0": -3.2, "HISS": -4.8, "HSE06, relaxed": -2.7}, "range_in_decades": 2.3}, "400 °C": {"prefactor_THz": 450.0, "log10_of_the_rate_per_second": {"r²SCAN": 1.3, "HSE06": 1.1, "DD-PBE0": 0.7, "HISS": -0.5, "HSE06, relaxed": 1.2}, "range_in_decades": 1.8}}}, {"hop": "the vacancy moves", "saddles_on_the_way": 4, "film's_change": {"furthest_move": "O by 2.74 Å", "move_over_0.5_Å": "2 O, 3 Ga and 1 In", "bonds_broken": "2 In–O and 2 Ga–O", "bonds_made": "3 Ga–O"}, "saddle": {"its_unstable_mode_moves_most": "O", "moving_O's_metals": "Ga at 1.88 Å (4 O), Ga at 2.05 Å (4 O), Ga at 2.20 Å (4 O), Ga at 2.34 Å (4 O)", "atoms_within_3.5_Å_of_the_moving_O_xyz": "O 0.00 0.00 0.00; Ga 1.65 0.08 -0.89; Ga -0.35 1.90 0.68; Ga 0.12 -0.31 2.17; Ga -1.59 -1.32 -1.11; O 0.79 -2.00 1.81; O -2.07 -1.85 0.55; O 1.15 1.05 -2.42; O -2.45 0.11 -1.85; O -1.74 2.50 -0.39; O 1.07 2.93 -0.03; O 2.74 -1.43 -1.04; O 3.17 0.96 -0.37; O -1.54 -0.38 2.98", "imaginary_wavenumber_cm⁻¹": 293}, "end": {"trapped_electrons": {"of_the_highest_filled_level": "In with 3 O has 21% (and gains 0.70 e), Ga with 3 O has 16% (and gains 0.47 e)", "closest_of_those_metals": "In–Ga at 2.73 Å, against 3.46 in the perfect film"}, "metals_about_the_emptied_site": "InGa2"}, "end_over_the_start_eV": {"r²SCAN": 0.25, "HSE06": 0.2, "DD-PBE0": 0.24, "HISS": 0.36}, "barrier_eV": {"r²SCAN": 2.17, "HSE06": 2.36, "DD-PBE0": 2.55, "HISS": 2.9, "HSE06, relaxed": 2.36}, "barrier's_range_across_methods": {"eV": 0.73, "percent_of_their_mean": 29}, "zero-point_change_eV": -0.07, "rates": {"100 °C": {"prefactor_THz": 300.0, "log10_of_the_rate_per_second": {"DD-PBE0": -20.0, "HISS": -24.6, "HSE06, relaxed": -17.4}, "range_in_decades": 7.2}, "250 °C": {"prefactor_THz": 240.0, "log10_of_the_rate_per_second": {"DD-PBE0": -10.2, "HISS": -13.5, "HSE06, relaxed": -8.4}, "range_in_decades": 5.1}, "400 °C": {"prefactor_THz": 220.0, "log10_of_the_rate_per_second": {"DD-PBE0": -4.8, "HISS": -7.3, "HSE06, relaxed": -3.4}, "range_in_decades": 4.0}}, "notes": ["At the saddle, in r²SCAN and HSE06, the highest filled level lies over the conduction edge or within 0.3 eV of it, so in a larger cell the band may take its electrons.", "At the end, relaxing in HSE06 led to another structure, with a move of 0.6 Å, so that has no value."]}]}], "note_on_the_runs": "A run of rough relaxations has up to four, with the time of all and the steps of the longest.", "run_times": ["rough r²SCAN relaxations of a search, in our DFT code, 7 runs (173 atoms): 52 to 384 s each on 8 vCPUs (AMD EPYC).", "rough r²SCAN bands, with their saddles and descents, in our DFT code, 67 runs (173 atoms): 67 to 6,823 s each on 8 vCPUs (AMD EPYC, Intel Xeon).", "rough r²SCAN relaxations of a search, in our DFT code, 3 runs (173 atoms): 382 to 728 s each on 4 vCPUs (AMD EPYC).", "r²SCAN saddle search and single point, in our DFT code, 6 runs (173 atoms): 197 to 514 s each on 8 vCPUs (AMD EPYC, Intel Xeon).", "single points in HSE06, DD-PBE0, HISS, with the search for lower states, in our DFT code, 8 runs (173 atoms): 866 to 3,367 s each on 16 vCPUs (AMD EPYC, Intel Xeon).", "HSE06 saddle search and single point, in our DFT code, 4 runs (173 atoms): 883 to 1,512 s each on 16 vCPUs (AMD EPYC, Intel Xeon).", "r²SCAN relaxation and single point, in our DFT code, 5 runs (173 atoms): 149 to 338 s each on 8 vCPUs (AMD EPYC, Intel Xeon).", "HSE06 relaxation and single point, in our DFT code, 4 runs (173 atoms): 373 to 1,029 s each on 16 vCPUs (AMD EPYC, Intel Xeon).", "the whole cell's rough r²SCAN force constants, by finite differences, in our DFT code, 4 runs (173 atoms): 12,250 to 20,030 s each on 4 vCPUs (AMD EPYC, Intel Xeon).", "the whole cell's rough r²SCAN force constants, by finite differences, in our DFT code, 5 runs (173 atoms): 172 to 228 s each on one H100.", "rough r²SCAN bands, with their saddles and descents, in our DFT code (173 atoms): 1,556 s on 4 vCPUs (AMD EPYC).", "single points in HSE06, DD-PBE0, HISS, with the search for lower states, in our DFT code, 2 runs (173 atoms): 45 to 65 s each on one H100.", "HSE06 saddle search and single point, in our DFT code (173 atoms): 42 s on one H100.", "HSE06 relaxation and single point, in our DFT code (173 atoms): 33 s on one H100.", "single points in r²SCAN, HSE06, DD-PBE0, HISS, with the search for lower states, in our DFT code, 3 runs (173 atoms): 43 to 75 s each on one H100."]}